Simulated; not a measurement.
{"formula": "CrTc2O8", "space_group": "C2/m", "property": "magnetic ground state among collinear orders", "method": {"name": "r²SCAN+rVV10", "program": "dft", "known_error": "On oxides and halides that come out as metals without a U in our tests, it told rightly whether a magnet has a net moment or is an antiferromagnet in 25 of 44, and gave moments to 32 of 38 that have no magnetic order. Its competing phases and elements may have used any of our builds. Put on one zero, their energies agreed within 0.13 meV per atom in nine of ten, but about one magnetic run in fifty ended in another state."}, "notes": ["The moments are spins alone, and a site's is that within a sphere whose radius is about 0.4 of its atom's shortest bond.", "A label such as O3 counts that element's sites, in the structure's order.", "Plain r²SCAN's moments in the antiferromagnetic metals that we tested were about right where the measured ones are large, but 1 to 2 μB too high where those are about 2 μB or less. Plain r²SCAN also gives moments, small or large, to many metals that have no magnetic order.", "Without a U, r²SCAN+rVV10 can turn an insulating oxide or halide with moments into a metal."], "caution": "Some of these results are doubtful; see the notes after them.", "values": {"magnetic_order": "antiferromagnetic", "kind_of_order_is_decided_in_this_method": true, "net_moment_μB_per_formula_unit": 0.0, "site_moments_μB": {"Cr": [2.22, -2.22], "Tc": [0.15, -0.15], "O3": [0.04, -0.04], "O1": [0.03, -0.03]}, "list_of_orders": [{"order": "parallel spins", "energy_meV_per_magnetic_atom": 0}, {"order": "spins opposed in none of the Cr–Cr pairs at 5.49 Å and all at 5.74 Å", "energy_meV_per_magnetic_atom": 1.1}, {"order": "the ground state's order (spins opposed in all of the Cr–Cr pairs at 5.49 Å and all at 5.74 Å)", "energy_meV_per_magnetic_atom": 7.5}, {"order": "spins opposed in all of the Cr–Cr pairs at 5.49 Å and none at 5.74 Å", "energy_meV_per_magnetic_atom": 11.8}]}, "structure": {"cell": {"a": 9.36, "b": 5.662, "c": 5.556, "beta": 90.13}, "sites": [["Cr", "2a", 0, 0, 0], ["Tc", "4i", 0.3249, 0, 0.2942], ["O", "4i", 0.1389, 0, 0.2619], ["O", "4i", 0.3613, 0, 0.5928], ["O", "8j", 0.1083, 0.2441, 0.8411]], "relaxed_in": "r²SCAN+rVV10", "starting_structure": "a guess, made by putting other elements into another crystal's structure, and relaxing or resizing it with learned potentials"}, "ground_state": {"method": "r²SCAN+rVV10", "program": "dft", "energy_above_hull_meV_per_atom": 40}, "notes_on_the_results": {"notes": ["By their coarse meshes of k-points, the list's energies can be several meV off.", "The crystal's relaxation began in space group P-3m1 with 11 atoms in the primitive cell, and didn't keep that symmetry.", "Spins are opposed in all of the Cr–Cr pairs at 5.47 Å and in all at 5.56 Å. The pairs that O bridges at over 140° are Cr–O–Tc at 3.66 Å (168°), all opposed.", "This is the lowest state found from 31 collinear starts. The list's distances and energies, per Cr, are from rougher runs with fewer k-points, on one structure from earlier in the search, far from the final one. With the two compared states relaxed and with the full k-points, this state lies 11.1 meV per Cr below parallel spins.", "This order ends lower than in the list, after a relaxation that strains the crystal by up to 3.3% and shifts atoms by up to 0.12 Å.", "The starting structure's symmetry leaves electrons in a partly filled degenerate level, so strains that split it were tried too, and led to this state. Parallel spins weren't found with the same distortion, so the small difference between the two may hold more than a coupling of the spins.", "The ground state's Fermi level lies about 0.7 eV above a gap of about 0.9 eV, with 2 electrons between them for every 22 atoms."]}}